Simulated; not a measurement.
{"material": "P6₃/mmc ZrNi₃(10-10) on R-3m B(10-11)", "family": "metals on semiconductors and insulators", "design": {"substrate": "B", "film": "ZrNi3", "fit": 1}, "method": "One abrupt interface between two stoichiometric slabs in vacuum, at 0 K, with the film strained to the substrate. Indices are on the axes of each space group's standard setting. Each crystal was relaxed beforehand in r²SCAN+rVV10 in VASP. The learned potential PET-MAD ranked its faces and endings, and with D3 chose the arrangement, and but for magnetic metals and some other magnets set the film's thinning and inner displacements and each slab's far face, which DFT holds as they are. r²SCAN+rVV10 in our DFT code (PAW, 480 eV, dipole correction) relaxed up to 6 Å on each side of the interface, and the same atoms of each slab alone, for up to three pairs of endings. The values are those of the pair with the highest work of separation less the cost of its two cuts, which is the potential's less what the bare slabs gain in DFT. Band edges are those of the unstrained bulk crystals in HSE06, plus any spin–orbit shift from r²SCAN in VASP, lined up by the atoms' potentials in each slab's middle, and followed to the interface along any field there.", "check_against_measurements": {"summary": "The barriers were compared with published measurements on 249 pairs, whatever face was measured and with a pair's two barriers related by its measured gap, and were 0.45 eV off for electrons and 0.53 for holes (root mean square), with the largest misses on wide gaps. Their differences between two substrates under one metal beat predicting none, though for electrons only narrowly without the gaps of over 5 eV, but those between two metals on one substrate didn't: they were 0.44 eV off against 0.38, though 70% of those measured at 0.2 eV or more had the right sign. The works were compared with those of 62 pairs, mostly from liquid drops on ceramics or glass and then raised by 28% (the median by which the solid metals' calculated surface energies exceed their liquids' measured surface tensions), and were 0.76 J/m² too high on average, most of all on nitrides, SiC and diamond, and their differences were worse than predicting none (1.04 against 0.54 J/m²). The dipole is unchecked. Where two metals' barriers were calculated to differ by 0.65 eV or more, the measured difference was typically a third of that, so a ranking of metals is the calculation's, and may not hold in real contacts. The 25 electron barriers that were calculated at 0.6 eV or less, with 1.5 eV or more for holes, were 0.5 eV too low on average. About a fifth of the library was added after this comparison: most of its magnets, ordered alloys and semimetals, every crystal of over 24 atoms, and those with Pr, Nd or a noble gas. Eleven electron barriers with those metals, seven of them Cr's, were then 0.77 eV off, or 0.43 without Cr on BN, which was 2.2 eV too low. Three more were stopped unfinished.", "properties": {"electron barrier": {"bar": "missed, with an error in a change of substrate of 0.63 eV, against a bar of 0.40 and 1.31 for predicting no change", "least_change_taken_as_resolved": "0.65 eV"}, "hole barrier": {"bar": "missed, with an error in a change of substrate of 0.80 eV, against a bar of 0.40 and 1.71 for predicting no change", "least_change_taken_as_resolved": "0.8 eV"}}, "failed": {"a barrier's change between two metals on one substrate": "an error of 0.44 eV, against a bar of 0.40 and 0.38 for predicting no change", "work of separation": "an error in a change of 1.04 J/m², against a bar of 0.45 and 0.54 for predicting no change"}}, "known_limit": "Against measurements of liquid metals on crystals with a gap, this method's works of separation did worse than predicting no change. They are those of ideal, clean faces, and can be many times the measured ones, above all on diamond, SiC and nitrides. Our DFT code often warns that a k-mesh, which is shifted off Γ, lacks the crystal's symmetry. For 107 bulk crystals with that warning, the HSE06 gaps were within 0.1 eV of VASP's. Its effect on the slabs is untested.", "warnings": ["Nothing tests how far the two crystals would react in time, or whether this interface could be grown. Other faces, endings or oxygen contents can give very different values."], "caution": "Some of these results are doubtful; see the notes after them.", "substrate": {"formula": "B", "space_group": "R-3m", "lattice_lengths_A": [4.896, 4.896, 12.508], "face": "(10-11)", "cells_in_the_ending": 1, "outer_planes_before_relaxing": "B₂, B₂ at 0.6 Å, B₄ at 1.5 Å, B₂ at 2.4 Å", "hse06_gap_eV": 2.05, "r2scan_rvv10_gap_without_spin_orbit_coupling_eV": 1.59, "spin_orbit_coupling_included": false, "bare_ionisation_energy_eV": 5.29, "bare_electron_affinity_eV": 3.23}, "film": {"formula": "ZrNi3", "space_group": "P6_3/mmc", "lattice_lengths_A": [5.248, 5.248, 4.263], "face": "(10-10)", "cells_in_the_ending": 1, "outer_planes_before_relaxing": "ZrNi, Ni₂ at 0.8 Å, Ni₂ at 2.2 Å, ZrNi at 3.0 Å", "on_the_relaxed_bare_face": "each element's outermost atom lies at a depth of 0.0 Å for Zr and 0.2 Å for Ni", "note": "The lattice lengths are the unstrained crystal's, and the bare levels the strained film's.", "bare_work_function_eV": 3.91}, "fit": "2 cells of ZrNi₃(10-10) on 2 of B(10-11), with [1-210] along [1-10-1], in 43.1 Å² and 144 atoms; the film is strained by +0.9% and −4.5% in the plane and +1.6% along its normal", "values": {"electron_barrier_eV": 1.35, "hole_barrier_eV": 0.7, "work_of_separation_J_per_m2": 4.81, "shortest_distance_across_A": 1.99, "interface_dipole_eV": -0.68}, "standard_errors": {"work_of_separation_J_per_m2": 0.07, "electron_barrier_eV": 0.05, "hole_barrier_eV": 0.05, "interface_dipole_eV": 0.48, "shortest_distance_across_A": 0.02}, "definitions": {"electron_barrier_eV": "The substrate's conduction edge less the Fermi level.", "hole_barrier_eV": "The Fermi level less the substrate's valence edge.", "work_of_separation_J_per_m2": "The energy to part the interface into two relaxed slabs, with the film still strained.", "shortest_distance_across_A": "The shortest distance between an atom of the substrate and one of the film.", "interface_dipole_eV": "How far joining raises the film's levels against the substrate's, from where a common vacuum level puts them.", "standard_errors": "Rough allowances for tied endings, a field in a slab, charge in r²SCAN's bands or a semimetal's gap on the k-mesh. They aren't statistical, and leave out the method's own error."}, "search": ["the learned potential PET-MAD, with D3's dispersion, relaxed 32 placings of 2 pairs of endings, and has a work of separation of 4.80 J/m² for this one", "B ends, before relaxing and in one cell of its face, in B₂, B₂ at 0.6 Å, B₄ at 1.5 Å, B₂ at 2.4 Å", "ZrNi₃ ends, before relaxing and in one cell of its face, in ZrNi, Ni₂ at 0.8 Å, Ni₂ at 2.2 Å, ZrNi at 3.0 Å"], "other_endings": ["in the same DFT with ZrNi₃ ending in Ni₂, ZrNi at 0.8 Å, ZrNi at 2.4 Å, which ranks 0.20 J/m² behind: electron barrier 1.45 eV, hole barrier 0.60 eV, dipole +0.28 eV and work of separation 4.67 J/m², with a bare work function of 4.97 eV for ZrNi₃ and Ni–B nearest across (its joined cell's furthest atom, of Ni, moved 0.53 Å; less sure, for states deep in a bare slab's gap)", "another pair of endings ties with the first, in this ranking or in the potential's alone, so its values could have come first"], "bonding": "shortest distance across 1.99 Å (Ni–B, the film's atom first); contacts within 1.17 times their covalent radii and 0.7 Å of both atoms' shortest: Ni–B 18.6 per nm² at 1.99–2.24 Å, Zr–B 25.5 per nm² at 2.37–2.76 Å", "structure": {"cell_A": [[2.448, 4.403, 0.0], [-7.344, 4.403, 0.0], [0.0, 0.0, 43.2]], "symbols": "B B B B B B B B B B B B B B B B B B B B B B B B B B B B B B B B B B B B B B B B B B B B B B B B B B B B B B B B B B B B B B B B B B B B B B B B B B B B B B B B B B B B B B B B B B B B B B B B Zr Ni Ni Ni Ni Ni Ni Zr Zr Ni Ni Ni Ni Ni Ni Zr Zr Ni Ni Ni Ni Ni Ni Zr Zr Ni Ni Ni Ni Ni Ni Zr Zr Ni Ni Ni Ni Ni Ni Zr Zr Ni Ni Ni Ni Ni Ni Zr", "substrate_atoms": 96, "positions_from_the_learned_potential_A": [[-4.89, 5.48, 7.51], [-4.89, 7.08, 7.56], [0.9, 1.88, 7.95], [-0.9, 1.88, 7.95], [-5.79, 4.81, 8.81], [-4.01, 4.81, 8.81], [-1.57, 3.31, 8.87], [1.57, 3.31, 8.87], [-1.0, 1.84, 9.74], [1.01, 1.84, 9.74], [-4.9, 5.31, 10.22], [-4.9, 7.1, 10.31], [0.0, 2.36, 11.34], [0.0, 4.17, 11.44], [-1.44, 3.22, 11.92], [1.44, 3.22, 11.92], [-0.87, 1.75, 12.77], [0.87, 1.75, 12.77], [-4.03, 4.65, 12.85], [-5.77, 4.65, 12.85], [1.44, 3.18, 13.69], [-1.44, 3.18, 13.69], [0.0, 2.24, 14.2], [-0.0, 4.02, 14.29], [-4.9, 8.14, 15.34], [-0.0, 1.12, 15.43], [-3.89, 4.58, 15.94], [-5.9, 4.58, 15.94], [1.58, 3.11, 16.78], [-1.58, 3.11, 16.78], [0.87, 1.61, 16.86], [-0.87, 1.61, 16.86], [-5.9, 4.54, 17.71], [-3.89, 4.54, 17.71], [-4.87, 7.97, 18.19], [0.0, 1.01, 18.29], [-4.78, 5.01, 19.36], [-4.78, 6.81, 19.39], [-6.25, 5.89, 19.73], [-3.39, 5.92, 20.09], [-5.8, 4.43, 20.72], [-4.07, 4.47, 20.97], [-1.5, 2.97, 20.77], [1.55, 2.96, 20.62], [-3.66, 5.96, 21.93], [-6.49, 5.91, 21.39], [-5.24, 5.1, 22.23], [-5.23, 6.88, 22.22], [0.0, 5.48, 7.51], [-2.45, 2.67, 7.56], [-1.55, 6.28, 7.95], [-3.35, 6.28, 7.95], [-0.89, 4.81, 8.81], [0.89, 4.81, 8.81], [-4.02, 7.72, 8.87], [-3.32, 3.31, 8.87], [-3.45, 6.24, 9.74], [-1.44, 6.24, 9.74], [-0.0, 5.31, 10.22], [-2.45, 2.69, 10.31], [-2.45, 6.77, 11.34], [-4.9, 4.17, 11.44], [-3.89, 7.62, 11.92], [-3.45, 3.22, 11.92], [-3.32, 6.16, 12.77], [-1.58, 6.16, 12.77], [0.87, 4.65, 12.85], [-0.87, 4.65, 12.85], [-3.45, 3.18, 13.69], [-3.89, 7.58, 13.69], [-2.45, 6.64, 14.2], [-4.9, 4.02, 14.29], [-2.45, 3.74, 15.34], [-2.45, 5.53, 15.43], [1.0, 4.58, 15.94], [-1.0, 4.58, 15.94], [-3.32, 3.11, 16.78], [-4.03, 7.52, 16.78], [-1.58, 6.01, 16.86], [-3.32, 6.01, 16.86], [-1.0, 4.54, 17.71], [1.0, 4.54, 17.71], [-2.47, 3.61, 18.2], [-2.45, 5.38, 18.28], [-0.11, 5.12, 19.32], [-2.54, 2.52, 19.45], [-1.5, 5.93, 20.09], [-1.08, 1.56, 19.73], [-0.8, 4.47, 20.84], [0.89, 4.46, 20.6], [-4.09, 7.35, 20.88], [-3.25, 2.94, 21.01], [-0.84, 1.46, 21.4], [-1.22, 5.84, 21.93], [0.33, 4.91, 22.2], [-2.07, 2.29, 22.28], [-1.84, 2.56, 35.69], [-0.62, 4.76, 35.47], [-3.03, 4.83, 34.9], [-1.88, 6.89, 34.9], [-0.03, 5.83, 33.43], [-1.2, 3.69, 33.44], [-2.46, 5.86, 32.71], [-3.68, 3.66, 32.65], [-0.62, 4.75, 31.1], [-1.84, 2.55, 30.99], [-4.25, 2.61, 30.27], [-3.11, 4.7, 30.27], [-1.27, 3.6, 28.86], [-2.42, 1.5, 28.86], [-3.68, 3.65, 28.15], [-2.45, 5.85, 28.0], [-1.87, 2.56, 26.48], [-0.64, 4.75, 26.33], [-3.03, 4.82, 25.64], [-1.88, 6.89, 25.64], [-0.11, 5.76, 24.15], [-1.24, 3.67, 24.15], [-2.45, 5.86, 23.51], [-3.69, 3.67, 23.38], [-5.51, 4.76, 35.69], [-4.29, 6.96, 35.47], [0.65, 2.63, 34.9], [1.79, 4.69, 34.9], [-3.71, 8.03, 33.43], [-4.87, 5.89, 33.44], [1.22, 3.66, 32.71], [-0.01, 1.46, 32.65], [-4.29, 6.96, 31.1], [-5.52, 4.76, 30.99], [-0.58, 0.4, 30.27], [0.57, 2.5, 30.27], [-4.94, 5.8, 28.86], [-6.09, 3.71, 28.86], [-0.01, 1.45, 28.14], [1.21, 3.66, 28.05], [-5.49, 4.75, 26.48], [-4.27, 6.96, 26.35], [0.65, 2.61, 25.77], [1.79, 4.71, 25.78], [-3.68, 8.04, 24.18], [-4.81, 5.96, 24.15], [1.21, 3.67, 23.68], [0.0, 1.45, 23.61]], "relaxed_positions_A": [[-4.89, 5.48, 7.51], [-4.89, 7.08, 7.56], [0.9, 1.88, 7.95], [-0.9, 1.88, 7.95], [-5.79, 4.81, 8.81], [-4.01, 4.81, 8.81], [-1.57, 3.31, 8.87], [1.57, 3.31, 8.87], [-1.0, 1.84, 9.74], [1.01, 1.84, 9.74], [-4.9, 5.31, 10.22], [-4.9, 7.1, 10.31], [0.0, 2.36, 11.34], [0.0, 4.17, 11.44], [-1.44, 3.22, 11.92], [1.44, 3.22, 11.92], [-0.87, 1.75, 12.77], [0.87, 1.75, 12.77], [-4.03, 4.65, 12.85], [-5.77, 4.65, 12.85], [1.44, 3.18, 13.69], [-1.44, 3.18, 13.69], [0.0, 2.24, 14.2], [0.0, 4.02, 14.29], [-4.9, 8.14, 15.34], [0.0, 1.12, 15.43], [-3.89, 4.58, 15.94], [-5.9, 4.58, 15.94], [1.58, 3.11, 16.78], [-1.58, 3.11, 16.78], [0.87, 1.61, 16.86], [-0.87, 1.61, 16.86], [-5.9, 4.54, 17.71], [-3.89, 4.54, 17.71], [-4.86, 7.98, 18.2], [0.0, 0.99, 18.3], [-4.77, 5.04, 19.4], [-4.78, 6.83, 19.41], [-6.25, 5.9, 19.76], [-3.39, 5.94, 20.12], [-5.8, 4.47, 20.76], [-4.06, 4.5, 21.0], [-1.51, 2.98, 20.81], [1.54, 2.98, 20.65], [-3.67, 6.01, 21.98], [-6.49, 5.95, 21.43], [-5.24, 5.15, 22.29], [-5.23, 6.93, 22.26], [0.0, 5.48, 7.51], [-2.45, 2.67, 7.56], [-1.55, 6.28, 7.95], [-3.35, 6.28, 7.95], [-0.89, 4.81, 8.81], [0.89, 4.81, 8.81], [-4.02, 7.72, 8.87], [-3.32, 3.31, 8.87], [-3.45, 6.24, 9.74], [-1.44, 6.24, 9.74], [-0.0, 5.31, 10.22], [-2.45, 2.69, 10.31], [-2.45, 6.77, 11.34], [-4.9, 4.17, 11.44], [-3.89, 7.62, 11.92], [-3.45, 3.22, 11.92], [-3.32, 6.16, 12.77], [-1.58, 6.16, 12.77], [0.87, 4.65, 12.85], [-0.87, 4.65, 12.85], [-3.45, 3.18, 13.69], [-3.89, 7.58, 13.69], [-2.45, 6.64, 14.2], [-4.9, 4.02, 14.29], [-2.45, 3.74, 15.34], [-2.45, 5.53, 15.43], [1.0, 4.58, 15.94], [-1.0, 4.58, 15.94], [-3.32, 3.11, 16.78], [-4.03, 7.52, 16.78], [-1.58, 6.01, 16.86], [-3.32, 6.01, 16.86], [-1.0, 4.54, 17.71], [1.0, 4.54, 17.71], [-2.48, 3.61, 18.22], [-2.45, 5.38, 18.3], [-0.13, 5.15, 19.35], [-2.55, 2.53, 19.49], [-1.5, 5.95, 20.13], [-1.09, 1.56, 19.76], [-0.81, 4.48, 20.86], [0.87, 4.47, 20.62], [-4.09, 7.39, 20.9], [-3.26, 2.95, 21.05], [-0.85, 1.47, 21.43], [-1.22, 5.83, 21.99], [0.33, 4.91, 22.24], [-2.07, 2.29, 22.34], [-1.85, 2.56, 35.74], [-0.63, 4.77, 35.52], [-3.03, 4.84, 34.95], [-1.89, 6.89, 34.96], [-0.04, 5.83, 33.49], [-1.21, 3.7, 33.49], [-2.46, 5.86, 32.77], [-3.69, 3.66, 32.71], [-0.63, 4.76, 31.16], [-1.85, 2.56, 31.04], [-4.26, 2.61, 30.33], [-3.11, 4.71, 30.33], [-1.28, 3.61, 28.91], [-2.43, 1.51, 28.91], [-3.69, 3.66, 28.19], [-2.46, 5.86, 28.04], [-1.88, 2.56, 26.52], [-0.64, 4.74, 26.4], [-3.03, 4.83, 25.69], [-1.9, 6.91, 25.7], [-0.13, 5.76, 24.23], [-1.26, 3.66, 24.2], [-2.46, 5.88, 23.56], [-3.7, 3.68, 23.43], [-5.52, 4.76, 35.74], [-4.3, 6.97, 35.52], [0.64, 2.64, 34.95], [1.78, 4.69, 34.96], [-3.71, 8.03, 33.49], [-4.88, 5.9, 33.49], [1.21, 3.66, 32.77], [-0.02, 1.46, 32.71], [-4.3, 6.96, 31.16], [-5.52, 4.76, 31.04], [-0.59, 0.41, 30.33], [0.56, 2.51, 30.33], [-4.95, 5.81, 28.91], [-6.1, 3.71, 28.91], [-0.02, 1.46, 28.19], [1.21, 3.66, 28.09], [-5.5, 4.76, 26.53], [-4.28, 6.98, 26.41], [0.64, 2.62, 25.82], [1.78, 4.71, 25.83], [-3.69, 8.05, 24.24], [-4.81, 5.97, 24.24], [1.19, 3.68, 23.71], [-0.01, 1.45, 23.65]], "largest_force_eV_per_A": 0.055}, "notes_on_the_results": {"warnings": ["Alone, the slab of B has states deep in its gap, as a face that isn't fully reconstructed does. Its bare levels, the dipole and the work may therefore be far from a real surface's, and so may the line-up where the crystals hardly bond."]}, "run_times": ["structure search with the learned potential PET-MAD and D3 (144 atoms): 306 s on 16 vCPUs (Intel Xeon).", "r²SCAN+rVV10 potentials and edges of a bulk crystal in our DFT code (12 atoms): 4 s on 16 vCPUs (AMD EPYC).", "HSE06 band edges of a bulk crystal in our DFT code (12 atoms): 7 s on 16 vCPUs (Intel Xeon).", "r²SCAN+rVV10 relaxation of a slab in our DFT code, 5 runs (48 to 144 atoms): 57 to 467 s each on 16 vCPUs (AMD EPYC, Intel Xeon).", "r²SCAN+rVV10 single point of a slab in our DFT code, 5 runs (48 to 144 atoms): 43 to 243 s each on 16 vCPUs (AMD EPYC, Intel Xeon)."]}